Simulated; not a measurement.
{"formula": "RbPb2Cl5", "space_group": "P2_1/c", "property": "relaxed structure and ground state", "method": {"name": "PBE", "program": "VASP 6.6.1", "in_general": "The crystal is relaxed with density functional theory in VASP, a plane-wave PAW code, using PBE, a GGA functional, with spin. DFT starts from a learned potential's guess (PET-MAD or PET-OMat) where that lies near the starting structure, and from the starting structure too where the guess goes far. A few collinear magnetic orders are tried wherever a moment survives, and the relaxation keeps the starting symmetry unless such an order lowers it. All this is at 0 K, for perfectly ordered crystals, without zero-point energy, spin–orbit coupling, a Hubbard U or long-range dispersion forces. VASP gives the energies, forces and stresses, and our own optimiser moves the atoms and the cell, with the stress corrected for the finite cutoff.", "caveats": ["Spin–orbit coupling, which is left out, may narrow this gap. In our tests on 186 insulators with lead, pooled over methods from PBE and r²SCAN to hybrids and G₀W₀, it took 0.3 eV off the gap in the median, and up to 1.4."]}, "values": {"volume_Å3_per_atom": 30.4, "density_g_per_cm3": 4.62, "formation_energy_eV_per_atom": -1.414, "band_gap_eV": 3.65, "least_direct_gap_eV": 3.76, "magnetic_order": "none"}, "structure": {"cell": {"a": 9.094, "b": 8.351, "c": 12.81, "beta": 90.57}, "sites": [["Rb", "4e", 0.013, 0.0572, 0.3305], ["Pb", "4e", 0.245, 0.559, 0.4966], ["Pb", "4e", 0.4869, 0.0191, 0.6734], ["Cl", "4e", 0.0384, 0.1799, 0.0694], ["Cl", "4e", 0.2624, 0.14, 0.8096], ["Cl", "4e", 0.2691, 0.6819, 0.7145], ["Cl", "4e", 0.2893, 0.548, 0.9965], ["Cl", "4e", 0.4596, 0.1602, 0.1032]], "relaxed_in": "PBE", "starting_structure": "a guess, made by putting other elements into another crystal's structure, and relaxing or resizing it with learned potentials", "before_relaxation": {"space_group": "P2_1/c", "cell": {"a": 9.014, "b": 8.106, "c": 12.666, "beta": 90.12}, "sites": [["Rb", "4e", 0.0114, 0.0579, 0.3317], ["Pb", "4e", 0.2475, 0.5637, 0.4949], ["Pb", "4e", 0.4895, 0.0015, 0.6751], ["Cl", "4e", 0.0392, 0.1801, 0.0738], ["Cl", "4e", 0.2688, 0.1462, 0.8108], ["Cl", "4e", 0.2717, 0.6862, 0.7178], ["Cl", "4e", 0.2874, 0.5456, 0.9974], ["Cl", "4e", 0.4582, 0.1634, 0.1008]]}}, "notes_on_the_results": {"notes": ["Relaxed RbPb₂Cl₅: space group P2_1/c, 32 atoms in the primitive cell, 30.40 Å³ per atom, 4.62 g/cm³", "Neighbours: Rb has 9 Cl at 3.39 to 3.77 Å. Pb1 has 7 Cl at 2.89 to 3.31 Å. Pb2 has 7 Cl at 2.84 to 3.49 Å [1 more Cl at 3.91 Å]. Cl1 has 2 Pb at 2.89 and 2.90 Å (104° apart) and 3 Rb (1 at 3.44, 1 at 3.51 and 1 at 3.77 Å). Cl2 has 2 Pb at 2.88 and 2.92 Å (110° apart) and 2 Rb at 3.41 and 3.48 Å. Cl3 has 3 Pb (1 at 2.96, 1 at 2.98 and 1 at 3.49 Å, the nearest two 110° apart) and 2 Rb at 3.41 and 3.42 Å. Cl4 has 3 Pb (1 at 2.93, 1 at 3.00 and 1 at 3.31 Å) and 2 Rb at 3.39 and 3.55 Å. Cl5 has 4 Pb at 2.84 to 3.26 Å.", "Formation energy: −1.414 eV per atom, from bcc Rb (space group Im-3m), fcc Pb (space group Fm-3m) and Cl₂ molecules.", "Magnetism: no moments survive from a start with parallel spins.", "Band gap (PBE): 3.65 eV, indirect, from Γ to a point near k = (0.11, 0.38, 0.38). The least direct gap is 3.76 eV, at a point near k = (0.19, 0.29, 0.22). Spin–orbit coupling, which is left out, may narrow this gap. In our tests on 186 insulators with lead, pooled over methods from PBE and r²SCAN to hybrids and G₀W₀, it took 0.3 eV off the gap in the median, and up to 1.4. Here k is in the reciprocal axes of the conventional cell."]}, "run_times": {"this_calculation": ["The learned potential PET-MAD, first guess at the structure, which DFT may not use (32 atoms): 14 s on 4 vCPUs (AMD EPYC).", "VASP, PBE single point (32 atoms, 8 k-points, spin-polarised, light settings): 4.1 min on 32 vCPUs (AMD EPYC).", "The learned potential PET-OMat, finite-difference Hessian to precondition DFT's relaxation, 2 runs (32 atoms): 14 to 15 s each on 4 vCPUs (AMD EPYC).", "VASP, PBE relaxation, 2 runs (32 atoms): 12 min (24 k-points, 3 steps) and 18 min (8 k-points, 5 steps) on 32 vCPUs.", "VASP, PBE single point with band energies (32 atoms, 12 k-points, bands at 94 k-points): 25 min on 32 vCPUs (Intel Xeon).", "Together these used 32 vCPU-hours."]}}